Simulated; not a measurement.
{"material": "P2₁/c La₂SiO₅(10-1) on P6₃/mmc GaS(0001)", "family": "junctions of semiconductors and insulators", "design": {"substrate": "GaS", "film": "La2SiO5", "fit": 1}, "method": "One abrupt interface between two stoichiometric slabs in vacuum, at 0 K, with the film strained to the substrate. Indices are on the axes of each space group's standard setting. Each crystal was relaxed beforehand in r²SCAN+rVV10 in VASP. The learned potential PET-MAD ranked its faces and endings, and with D3 chose the arrangement, and but for magnetic metals and some other magnets set the film's thinning and inner displacements and each slab's far face, which DFT holds as they are. r²SCAN+rVV10 in our DFT code (PAW, 480 eV, dipole correction) relaxed up to 6 Å on each side of the interface, and the same atoms of each slab alone, for up to three pairs of endings. The values are those of the pair with the highest work of separation less the cost of its two cuts, which is the potential's less what the bare slabs gain in DFT. Band edges are those of the unstrained bulk crystals in HSE06, plus any spin–orbit shift from r²SCAN in VASP, lined up by the atoms' potentials in each slab's middle, and followed to the interface along any field there.", "check_against_measurements": {"summary": "The valence offsets were compared with published measurements on 103 pairs, whatever face was measured, and the conduction offsets on 40, many of them derived from measured gaps. They were 0.91 and 0.93 eV off (root mean square). Half of the valence offsets were within 0.38 eV, but 19 missed by over 1 eV, and the worst by 3.9 eV. Sorted afterwards, those with a face that is said to be made neutral by a partly filled plane, or with a warning of a field, did no better than predicting no change, and those with a gap of over 6 eV were about 1.2 eV off. The work and the dipole are unchecked. About a fifth of the library was added after this comparison: most of its magnets, ordered alloys and semimetals, every crystal of over 24 atoms, and those with Pr, Nd or a noble gas.", "properties": {"valence offset": {"bar": "missed, with a mean error in a change of 0.92 eV, against a bar of 0.35 and 1.76 for predicting no change", "least_change_taken_as_resolved": "0.95 eV"}, "conduction offset": {"bar": "missed, with a mean error in a change of 0.70 eV, against a bar of 0.35 and 1.42 for predicting no change", "least_change_taken_as_resolved": "0.95 eV"}}}, "warnings": ["Only those faces of La₂SiO₅ that have small cells were tried, so it may have one of lower energy.", "Nothing tests how far the two crystals would react in time, or whether this interface could be grown. Other faces, endings or oxygen contents can give very different values."], "substrate": {"formula": "GaS", "space_group": "P6_3/mmc", "lattice_lengths_A": [3.578, 3.578, 15.471], "face": "(0001)", "cells_in_the_ending": 1, "outer_planes_before_relaxing": "S, Ga at 1.1 Å", "on_the_relaxed_bare_face": "each element's outermost atom lies at a depth of 0.0 Å for S and 1.1 Å for Ga", "hse06_gap_eV": 2.28, "r2scan_rvv10_gap_without_spin_orbit_coupling_eV": 1.82, "spin_orbit_coupling_included": true, "bare_ionisation_energy_eV": 6.06, "bare_electron_affinity_eV": 3.79}, "film": {"formula": "La2SiO5", "space_group": "P2_1/c", "lattice_lengths_A": [9.279, 7.502, 7.012], "face": "(10-1)", "cells_in_the_ending": 1, "outer_planes_before_relaxing": "O₂, O₃ at 0.4 Å, La₂Si at 1.0 Å, La₂Si at 1.3 Å", "on_the_relaxed_bare_face": "each element's outermost atom lies at a depth of 0.0 Å for O, 0.9 Å for La and 1.1 Å for Si", "note": "The lattice lengths are the unstrained crystal's, and the bare levels the strained film's.", "hse06_gap_eV": 6.24, "r2scan_rvv10_gap_without_spin_orbit_coupling_eV": 5.07, "spin_orbit_coupling_included": true, "bare_ionisation_energy_eV": 7.21, "bare_electron_affinity_eV": 0.97}, "fit": "2 cells of La₂SiO₅(10-1) on 12 of GaS(0001), with [010] along [11-20], in 133.1 Å² and 336 atoms; the film is strained by −4.0% and −4.6% in the plane and +3.6% along its normal", "values": {"valence_offset_eV": -1.02, "conduction_offset_eV": 2.95, "work_of_separation_J_per_m2": 0.32, "shortest_distance_across_A": 2.93, "interface_dipole_eV": 0.13, "alignment": "straddling (type I), with the lower conduction edge in GaS and the higher valence edge in GaS"}, "standard_errors": {}, "definitions": {"valence_offset_eV": "The film's valence edge less the substrate's.", "conduction_offset_eV": "The film's conduction edge less the substrate's.", "work_of_separation_J_per_m2": "The energy to part the interface into two relaxed slabs, with the film still strained.", "shortest_distance_across_A": "The shortest distance between an atom of the substrate and one of the film.", "interface_dipole_eV": "How far joining raises the film's levels against the substrate's, from where a common vacuum level puts them."}, "search": ["the learned potential PET-MAD, with D3's dispersion, relaxed 32 placings, and has a work of separation of 0.42 J/m² for this one", "GaS ends, before relaxing and in one cell of its face, in S, Ga at 1.1 Å", "La₂SiO₅ ends, before relaxing and in one cell of its face, in O₂, O₃ at 0.4 Å, La₂Si at 1.0 Å, La₂Si at 1.3 Å"], "other_endings": [], "bonding": "shortest distance across 2.93 Å (O–S, the film's atom first); contacts within 1.17 times their covalent radii and 0.7 Å of both atoms' shortest: La–S 2.3 per nm² at 3.35–3.50 Å", "structure": {"cell_A": [[-7.157, 0.0, 0.0], [0.0, -18.594, 0.0], [0.0, 0.0, 56.0]], "symbols": "S Ga Ga S S Ga Ga S S Ga Ga S S Ga Ga S S Ga Ga S S Ga Ga S S Ga Ga S S Ga Ga S S Ga Ga S S Ga Ga S S Ga Ga S S Ga Ga S S Ga Ga S S Ga Ga S S Ga Ga S S Ga Ga S S Ga Ga S S Ga Ga S S Ga Ga S S Ga Ga S S Ga Ga S S Ga Ga S S Ga Ga S S Ga Ga S S Ga Ga S S Ga Ga S S Ga Ga S S Ga Ga S S Ga Ga S S Ga Ga S S Ga Ga S S Ga Ga S S Ga Ga S S Ga Ga S S Ga Ga S S Ga Ga S O O O O O La La Si Si La La O O O O O O O O O O La La Si Si La La O O O O O O O O O O La La Si Si La La O O O O O O O O O O La La Si Si La La O O O O O O O O O O La La Si Si La La O O O O O O O O O O La La Si Si La La O O O O O O O O O O La La Si Si La La O O O O O O O O O O La La Si Si La La O O O O O O O O O O La La Si Si La La O O O O O O O O O O La La Si Si La La O O O O O O O O O O La La Si Si La La O O O O O O O O O O La La Si Si La La O O O O O", "substrate_atoms": 144, "positions_from_the_learned_potential_A": [[-5.37, -13.43, 7.43], [-3.58, -14.46, 8.51], [-3.58, -14.46, 10.96], [-5.37, -13.43, 12.04], [-3.58, -14.46, 15.19], [-5.37, -13.43, 16.26], [-5.37, -13.43, 18.7], [-3.58, -14.46, 19.77], [-5.37, -13.43, 22.92], [-3.58, -14.47, 24.0], [-3.58, -14.48, 26.46], [-5.42, -13.46, 27.5], [-1.79, -13.43, 7.43], [-0.0, -14.46, 8.51], [-7.15, -14.46, 10.96], [-1.79, -13.43, 12.04], [-0.0, -14.46, 15.19], [-1.79, -13.43, 16.26], [-1.79, -13.43, 18.7], [-0.0, -14.46, 19.77], [-1.79, -13.43, 22.92], [-0.0, -14.47, 23.98], [-0.05, -14.46, 26.4], [-1.81, -13.39, 27.48], [-3.58, -10.33, 7.43], [-1.79, -11.36, 8.51], [-1.79, -11.36, 10.96], [-3.58, -10.33, 12.04], [-1.79, -11.36, 15.19], [-3.58, -10.33, 16.26], [-3.58, -10.33, 18.7], [-1.79, -11.36, 19.77], [-3.58, -10.33, 22.92], [-1.79, -11.35, 23.97], [-1.81, -11.35, 26.38], [-3.59, -10.37, 27.52], [-5.37, -7.23, 7.43], [-3.58, -8.26, 8.51], [-3.58, -8.26, 10.96], [-5.37, -7.23, 12.04], [-3.58, -8.26, 15.19], [-5.37, -7.23, 16.26], [-5.37, -7.23, 18.7], [-3.58, -8.26, 19.77], [-5.37, -7.23, 22.92], [-3.58, -8.27, 24.0], [-3.59, -8.31, 26.46], [-5.34, -7.23, 27.57], [-7.16, -10.33, 7.43], [-5.37, -11.36, 8.51], [-5.37, -11.36, 10.96], [-0.0, -10.33, 12.04], [-5.37, -11.36, 15.19], [-0.0, -10.33, 16.26], [-0.0, -10.33, 18.7], [-5.37, -11.36, 19.77], [-0.0, -10.33, 22.92], [-5.37, -11.37, 24.0], [-5.39, -11.37, 26.44], [-0.03, -10.35, 27.5], [-1.79, -7.23, 7.43], [-0.0, -8.26, 8.51], [-7.15, -8.26, 10.96], [-1.79, -7.23, 12.04], [-0.0, -8.26, 15.19], [-1.79, -7.23, 16.26], [-1.79, -7.23, 18.7], [-0.0, -8.26, 19.77], [-1.79, -7.23, 22.92], [-7.15, -8.26, 23.99], [-7.11, -8.3, 26.43], [-1.77, -7.28, 27.49], [-3.58, -4.13, 7.43], [-1.79, -5.16, 8.51], [-1.79, -5.17, 10.96], [-3.58, -4.13, 12.04], [-1.79, -5.16, 15.19], [-3.58, -4.13, 16.26], [-3.58, -4.13, 18.7], [-1.79, -5.16, 19.77], [-3.58, -4.13, 22.92], [-1.79, -5.17, 24.0], [-1.79, -5.17, 26.46], [-3.55, -4.12, 27.54], [-5.37, -1.03, 7.43], [-3.58, -2.06, 8.51], [-3.58, -2.07, 10.96], [-5.37, -1.03, 12.04], [-3.58, -2.07, 15.19], [-5.37, -1.03, 16.26], [-5.37, -1.03, 18.7], [-3.58, -2.07, 19.77], [-5.37, -1.03, 22.92], [-3.58, -2.07, 23.99], [-3.56, -2.07, 26.43], [-5.33, -1.01, 27.49], [-7.16, -4.13, 7.43], [-5.37, -5.16, 8.51], [-5.37, -5.17, 10.96], [-0.0, -4.13, 12.04], [-5.37, -5.16, 15.19], [-0.0, -4.13, 16.26], [-0.0, -4.13, 18.7], [-5.37, -5.16, 19.77], [-0.0, -4.13, 22.92], [-5.37, -5.17, 23.99], [-5.3, -5.18, 26.44], [-7.11, -4.12, 27.49], [-1.79, -1.03, 7.43], [-0.0, -2.06, 8.51], [-7.15, -2.07, 10.96], [-1.79, -1.03, 12.04], [-0.0, -2.07, 15.19], [-1.79, -1.03, 16.26], [-1.79, -1.03, 18.7], [-0.0, -2.07, 19.77], [-1.79, -1.03, 22.92], [-7.16, -2.06, 23.99], [-7.12, -2.02, 26.43], [-1.77, -1.05, 27.55], [-3.58, -16.52, 7.43], [-1.79, -17.56, 8.51], [-1.79, -17.56, 10.96], [-3.58, -16.53, 12.04], [-1.79, -17.56, 15.19], [-3.58, -16.53, 16.26], [-3.58, -16.53, 18.7], [-1.79, -17.56, 19.77], [-3.58, -16.53, 22.92], [-1.8, -17.56, 24.0], [-1.82, -17.58, 26.46], [-3.6, -16.53, 27.58], [-7.16, -16.52, 7.43], [-5.37, -17.56, 8.51], [-5.37, -17.56, 10.96], [-0.0, -16.53, 12.04], [-5.37, -17.56, 15.19], [-0.0, -16.53, 16.26], [-0.0, -16.53, 18.7], [-5.37, -17.56, 19.77], [-0.0, -16.53, 22.92], [-5.37, -17.55, 23.99], [-5.37, -17.56, 26.43], [-0.02, -16.52, 27.51], [-2.72, -12.04, 48.57], [-5.94, -15.35, 48.36], [-4.9, -8.55, 48.31], [-0.25, -13.19, 47.93], [-1.27, -8.44, 48.0], [-4.79, -13.34, 47.71], [-3.06, -9.8, 47.63], [-1.63, -12.53, 47.45], [-5.1, -16.44, 47.53], [-6.69, -9.77, 47.18], [-1.0, -15.6, 47.21], [-4.89, -11.21, 46.83], [-3.73, -15.79, 47.01], [-1.31, -11.22, 46.54], [-2.47, -13.59, 46.54], [-6.14, -16.83, 46.28], [-5.26, -13.58, 45.35], [-1.84, -16.83, 45.1], [-3.11, -9.84, 45.06], [-0.48, -14.71, 44.76], [-6.64, -9.92, 44.8], [-3.17, -14.79, 44.49], [-4.83, -11.31, 44.37], [-6.32, -14.03, 44.19], [-2.73, -8.53, 44.17], [-1.27, -11.28, 44.0], [-6.77, -17.07, 43.89], [-3.08, -12.64, 43.54], [-4.02, -17.11, 43.58], [-6.65, -12.71, 43.32], [-5.46, -15.04, 43.25], [-1.68, -9.04, 43.03], [-2.61, -14.94, 42.05], [-5.99, -8.95, 41.83], [-4.81, -11.28, 41.76], [-0.29, -16.17, 41.5], [-1.23, -11.36, 41.53], [-4.69, -16.19, 41.16], [-3.05, -12.71, 41.07], [-1.57, -15.44, 40.89], [-5.15, -9.96, 40.88], [-6.62, -12.69, 40.7], [-1.12, -9.2, 40.62], [-4.8, -14.04, 40.24], [-3.88, -9.22, 40.27], [-1.23, -14.12, 40.02], [-2.41, -16.45, 39.95], [-6.19, -10.45, 39.73], [-5.26, -16.35, 38.75], [-1.88, -10.36, 38.53], [-3.07, -12.69, 38.46], [-0.42, -17.58, 38.2], [-6.65, -12.76, 38.23], [-3.18, -17.6, 37.86], [-4.83, -14.12, 37.77], [-6.3, -16.85, 37.59], [-2.73, -11.37, 37.58], [-1.25, -14.09, 37.4], [-6.76, -10.61, 37.32], [-3.07, -15.45, 36.94], [-4.0, -10.63, 36.97], [-6.65, -15.53, 36.72], [-5.46, -8.56, 36.65], [-1.68, -11.86, 36.43], [-2.61, -8.46, 35.45], [-5.98, -11.84, 35.25], [-4.82, -14.16, 35.13], [-0.28, -9.72, 34.92], [-1.22, -14.19, 34.94], [-4.69, -9.76, 34.58], [-3.03, -15.55, 34.45], [-1.57, -9.0, 34.31], [-5.14, -12.82, 34.27], [-6.63, -15.52, 34.05], [-1.12, -12.05, 33.97], [-4.82, -16.92, 33.67], [-3.81, -12.14, 33.72], [-1.18, -17.02, 33.4], [-2.46, -10.02, 33.42], [-6.19, -13.25, 33.1], [-5.32, -10.0, 32.25], [-1.83, -13.26, 31.96], [-3.01, -15.64, 31.95], [-0.58, -11.08, 31.51], [-6.56, -15.63, 31.6], [-3.3, -11.24, 31.25], [-4.77, -17.07, 31.25], [-6.37, -10.4, 31.03], [-2.67, -14.32, 31.06], [-1.25, -17.04, 30.78], [-6.67, -13.5, 30.7], [-3.06, -9.09, 30.51], [-4.04, -13.64, 30.57], [-6.58, -8.99, 30.25], [-5.52, -11.47, 30.18], [-1.59, -14.84, 29.96], [-2.72, -2.74, 48.57], [-5.94, -6.05, 48.36], [-4.9, -17.85, 48.31], [-0.25, -3.9, 47.93], [-1.27, -17.74, 48.0], [-4.79, -4.04, 47.71], [-3.06, -0.5, 47.63], [-1.63, -3.24, 47.45], [-5.1, -7.15, 47.53], [-6.69, -0.47, 47.18], [-1.0, -6.3, 47.21], [-4.89, -1.91, 46.83], [-3.73, -6.49, 47.01], [-1.31, -1.92, 46.54], [-2.47, -4.3, 46.54], [-6.14, -7.54, 46.28], [-5.26, -4.28, 45.35], [-1.84, -7.54, 45.1], [-3.11, -0.54, 45.06], [-0.48, -5.41, 44.76], [-6.64, -0.62, 44.8], [-3.17, -5.49, 44.49], [-4.83, -2.01, 44.37], [-6.32, -4.73, 44.19], [-2.73, -17.83, 44.17], [-1.27, -1.98, 44.0], [-6.77, -7.77, 43.89], [-3.08, -3.34, 43.54], [-4.02, -7.82, 43.58], [-6.65, -3.41, 43.32], [-5.46, -5.74, 43.25], [-1.68, -18.34, 43.03], [-2.61, -5.64, 42.05], [-5.99, -18.25, 41.83], [-4.81, -1.98, 41.76], [-0.29, -6.88, 41.5], [-1.23, -2.06, 41.53], [-4.69, -6.9, 41.16], [-3.05, -3.41, 41.07], [-1.57, -6.14, 40.89], [-5.15, -0.66, 40.88], [-6.62, -3.39, 40.7], [-1.12, -18.5, 40.62], [-4.8, -4.74, 40.24], [-3.88, -18.52, 40.27], [-1.23, -4.82, 40.02], [-2.41, -7.15, 39.95], [-6.19, -1.16, 39.73], [-5.26, -7.05, 38.75], [-1.88, -1.06, 38.53], [-3.07, -3.39, 38.46], [-0.42, -8.29, 38.2], [-6.65, -3.47, 38.23], [-3.18, -8.3, 37.86], [-4.83, -4.82, 37.77], [-6.3, -7.55, 37.59], [-2.73, -2.07, 37.58], [-1.25, -4.8, 37.4], [-6.76, -1.32, 37.32], [-3.07, -6.15, 36.94], [-4.0, -1.33, 36.97], [-6.65, -6.23, 36.72], [-5.46, -17.85, 36.65], [-1.68, -2.56, 36.43], [-2.61, -17.76, 35.45], [-6.0, -2.54, 35.27], [-4.81, -4.86, 35.15], [-0.27, -0.42, 34.91], [-1.23, -4.89, 34.96], [-4.69, -0.46, 34.58], [-3.03, -6.26, 34.46], [-1.57, -18.3, 34.31], [-5.15, -3.52, 34.3], [-6.64, -6.23, 34.08], [-1.12, -2.75, 34.0], [-4.83, -7.61, 33.68], [-3.84, -2.81, 33.74], [-1.17, -7.72, 33.41], [-2.46, -0.71, 33.42], [-6.22, -3.96, 33.14], [-5.33, -0.7, 32.26], [-1.87, -3.96, 32.03], [-2.98, -6.37, 31.97], [-0.59, -1.8, 31.53], [-6.6, -6.33, 31.63], [-3.31, -1.96, 31.29], [-4.79, -7.75, 31.28], [-6.38, -1.12, 31.04], [-2.71, -5.01, 31.11], [-1.27, -7.7, 30.76], [-6.7, -4.21, 30.74], [-3.05, -18.42, 30.52], [-4.13, -4.39, 30.69], [-6.57, -18.33, 30.22], [-5.51, -2.21, 30.22], [-1.64, -5.43, 29.96]], "relaxed_positions_A": [[-5.37, -13.43, 7.43], [-3.58, -14.46, 8.51], [-3.58, -14.46, 10.96], [-5.37, -13.43, 12.04], [-3.58, -14.46, 15.19], [-5.37, -13.43, 16.26], [-5.37, -13.43, 18.7], [-3.58, -14.46, 19.77], [-5.37, -13.43, 22.92], [-3.58, -14.46, 24.01], [-3.59, -14.46, 26.46], [-5.42, -13.45, 27.5], [-1.79, -13.43, 7.43], [-0.0, -14.46, 8.51], [-7.15, -14.46, 10.96], [-1.79, -13.43, 12.04], [0.0, -14.46, 15.19], [-1.79, -13.43, 16.26], [-1.79, -13.43, 18.7], [0.0, -14.46, 19.77], [-1.79, -13.43, 22.92], [-0.0, -14.46, 23.98], [-0.04, -14.46, 26.4], [-1.8, -13.37, 27.47], [-3.58, -10.33, 7.43], [-1.79, -11.36, 8.51], [-1.79, -11.36, 10.96], [-3.58, -10.33, 12.04], [-1.79, -11.36, 15.19], [-3.58, -10.33, 16.26], [-3.58, -10.33, 18.7], [-1.79, -11.36, 19.77], [-3.58, -10.33, 22.92], [-1.79, -11.36, 23.97], [-1.81, -11.34, 26.37], [-3.59, -10.35, 27.51], [-5.37, -7.23, 7.43], [-3.58, -8.26, 8.51], [-3.58, -8.26, 10.96], [-5.37, -7.23, 12.04], [-3.58, -8.26, 15.19], [-5.37, -7.23, 16.26], [-5.37, -7.23, 18.7], [-3.58, -8.26, 19.77], [-5.37, -7.23, 22.92], [-3.58, -8.27, 24.0], [-3.58, -8.29, 26.45], [-5.36, -7.22, 27.53], [-7.16, -10.33, 7.43], [-5.37, -11.36, 8.51], [-5.37, -11.36, 10.96], [0.0, -10.33, 12.04], [-5.37, -11.36, 15.19], [0.0, -10.33, 16.26], [0.0, -10.33, 18.7], [-5.37, -11.36, 19.77], [0.0, -10.33, 22.92], [-5.37, -11.36, 24.01], [-5.39, -11.37, 26.45], [-0.04, -10.35, 27.48], [-1.79, -7.23, 7.43], [-0.0, -8.26, 8.51], [-7.15, -8.26, 10.96], [-1.79, -7.23, 12.04], [0.0, -8.26, 15.19], [-1.79, -7.23, 16.26], [-1.79, -7.23, 18.7], [0.0, -8.26, 19.77], [-1.79, -7.23, 22.92], [-7.15, -8.26, 23.99], [-7.13, -8.29, 26.43], [-1.77, -7.27, 27.49], [-3.58, -4.13, 7.43], [-1.79, -5.16, 8.51], [-1.79, -5.17, 10.96], [-3.58, -4.13, 12.04], [-1.79, -5.16, 15.19], [-3.58, -4.13, 16.26], [-3.58, -4.13, 18.7], [-1.79, -5.16, 19.77], [-3.58, -4.13, 22.92], [-1.79, -5.17, 24.01], [-1.79, -5.17, 26.47], [-3.56, -4.11, 27.5], [-5.37, -1.03, 7.43], [-3.58, -2.06, 8.51], [-3.58, -2.07, 10.96], [-5.37, -1.03, 12.04], [-3.58, -2.07, 15.19], [-5.37, -1.03, 16.26], [-5.37, -1.03, 18.7], [-3.58, -2.07, 19.77], [-5.37, -1.03, 22.92], [-3.57, -2.06, 23.99], [-3.56, -2.05, 26.41], [-5.34, -1.0, 27.47], [-7.16, -4.13, 7.43], [-5.37, -5.16, 8.51], [-5.37, -5.17, 10.96], [0.0, -4.13, 12.04], [-5.37, -5.16, 15.19], [0.0, -4.13, 16.26], [0.0, -4.13, 18.7], [-5.37, -5.16, 19.77], [0.0, -4.13, 22.92], [-5.36, -5.16, 23.99], [-5.32, -5.16, 26.42], [-7.12, -4.12, 27.48], [-1.79, -1.03, 7.43], [-0.0, -2.06, 8.51], [-7.15, -2.07, 10.96], [-1.79, -1.03, 12.04], [0.0, -2.07, 15.19], [-1.79, -1.03, 16.26], [-1.79, -1.03, 18.7], [0.0, -2.07, 19.77], [-1.79, -1.03, 22.92], [-7.16, -2.06, 23.99], [-7.12, -2.03, 26.43], [-1.77, -1.05, 27.53], [-3.58, -16.52, 7.43], [-1.79, -17.56, 8.51], [-1.79, -17.56, 10.96], [-3.58, -16.53, 12.04], [-1.79, -17.56, 15.19], [-3.58, -16.53, 16.26], [-3.58, -16.53, 18.7], [-1.79, -17.56, 19.77], [-3.58, -16.53, 22.92], [-1.79, -17.56, 24.01], [-1.81, -17.57, 26.46], [-3.59, -16.51, 27.55], [-7.16, -16.52, 7.43], [-5.37, -17.56, 8.51], [-5.37, -17.56, 10.96], [0.0, -16.53, 12.04], [-5.37, -17.56, 15.19], [0.0, -16.53, 16.26], [0.0, -16.53, 18.7], [-5.37, -17.56, 19.77], [0.0, -16.53, 22.92], [-5.37, -17.55, 23.99], [-5.36, -17.54, 26.42], [-0.01, -16.51, 27.5], [-2.73, -12.05, 48.6], [-5.95, -15.36, 48.39], [-4.91, -8.57, 48.34], [-0.26, -13.21, 47.96], [-1.27, -8.46, 48.03], [-4.8, -13.35, 47.74], [-3.07, -9.82, 47.66], [-1.64, -12.55, 47.49], [-5.11, -16.46, 47.56], [-6.7, -9.78, 47.21], [-1.0, -15.62, 47.25], [-4.9, -11.22, 46.87], [-3.74, -15.8, 47.04], [-1.32, -11.23, 46.58], [-2.48, -13.61, 46.57], [-6.14, -16.85, 46.31], [-5.26, -13.59, 45.38], [-1.85, -16.85, 45.13], [-3.12, -9.85, 45.09], [-0.49, -14.72, 44.79], [-6.65, -9.93, 44.83], [-3.17, -14.8, 44.52], [-4.84, -11.32, 44.41], [-6.32, -14.04, 44.22], [-2.73, -8.55, 44.21], [-1.27, -11.3, 44.04], [-6.77, -17.09, 43.93], [-3.08, -12.65, 43.57], [-4.03, -17.13, 43.61], [-6.65, -12.72, 43.35], [-5.46, -15.05, 43.28], [-1.69, -9.06, 43.06], [-2.62, -14.95, 42.08], [-6.0, -8.96, 41.86], [-4.81, -11.29, 41.79], [-0.3, -16.19, 41.53], [-1.23, -11.37, 41.57], [-4.7, -16.21, 41.19], [-3.05, -12.72, 41.1], [-1.58, -15.45, 40.93], [-5.16, -9.97, 40.91], [-6.63, -12.7, 40.74], [-1.12, -9.22, 40.65], [-4.81, -14.05, 40.27], [-3.88, -9.23, 40.3], [-1.24, -14.13, 40.05], [-2.42, -16.46, 39.98], [-6.2, -10.47, 39.76], [-5.27, -16.36, 38.78], [-1.89, -10.37, 38.56], [-3.07, -12.7, 38.49], [-0.43, -17.6, 38.23], [-6.66, -12.78, 38.27], [-3.19, -17.61, 37.89], [-4.83, -14.13, 37.8], [-6.31, -16.86, 37.63], [-2.73, -11.38, 37.61], [-1.26, -14.11, 37.44], [-6.76, -10.63, 37.35], [-3.08, -15.46, 36.97], [-4.01, -10.64, 37.0], [-6.65, -15.54, 36.75], [-5.46, -8.57, 36.68], [-1.69, -11.87, 36.46], [-2.62, -8.47, 35.48], [-5.98, -11.83, 35.26], [-4.82, -14.16, 35.16], [-0.27, -9.74, 34.93], [-1.23, -14.2, 34.96], [-4.68, -9.77, 34.62], [-3.04, -15.57, 34.5], [-1.57, -9.01, 34.34], [-5.13, -12.83, 34.3], [-6.62, -15.53, 34.13], [-1.12, -12.05, 34.02], [-4.83, -16.92, 33.7], [-3.8, -12.15, 33.72], [-1.18, -17.01, 33.44], [-2.46, -10.02, 33.43], [-6.2, -13.27, 33.13], [-5.32, -10.01, 32.23], [-1.82, -13.25, 31.92], [-3.0, -15.62, 31.99], [-0.59, -11.04, 31.49], [-6.56, -15.64, 31.65], [-3.3, -11.24, 31.29], [-4.77, -17.08, 31.31], [-6.36, -10.39, 30.99], [-2.67, -14.33, 31.05], [-1.24, -17.08, 30.9], [-6.67, -13.51, 30.77], [-3.05, -9.09, 30.51], [-4.05, -13.67, 30.55], [-6.55, -8.98, 30.2], [-5.52, -11.48, 30.15], [-1.6, -14.9, 29.96], [-2.73, -2.75, 48.6], [-5.95, -6.07, 48.39], [-4.91, -17.86, 48.34], [-0.26, -3.91, 47.96], [-1.27, -17.76, 48.03], [-4.8, -4.05, 47.74], [-3.07, -0.52, 47.66], [-1.64, -3.25, 47.49], [-5.11, -7.16, 47.56], [-6.7, -0.49, 47.21], [-1.0, -6.32, 47.25], [-4.9, -1.92, 46.87], [-3.74, -6.5, 47.04], [-1.32, -1.93, 46.58], [-2.48, -4.31, 46.57], [-6.14, -7.55, 46.31], [-5.26, -4.29, 45.38], [-1.85, -7.55, 45.13], [-3.12, -0.55, 45.09], [-0.49, -5.43, 44.79], [-6.65, -0.64, 44.83], [-3.17, -5.51, 44.52], [-4.84, -2.02, 44.41], [-6.32, -4.75, 44.22], [-2.73, -17.85, 44.21], [-1.27, -2.0, 44.04], [-6.77, -7.79, 43.93], [-3.08, -3.36, 43.57], [-4.03, -7.83, 43.61], [-6.65, -3.43, 43.35], [-5.46, -5.75, 43.28], [-1.69, -18.36, 43.06], [-2.62, -5.66, 42.08], [-6.0, -18.26, 41.86], [-4.81, -2.0, 41.79], [-0.3, -6.89, 41.53], [-1.23, -2.07, 41.57], [-4.7, -6.91, 41.19], [-3.05, -3.43, 41.1], [-1.58, -6.15, 40.93], [-5.16, -0.68, 40.91], [-6.63, -3.4, 40.74], [-1.12, -18.51, 40.65], [-4.81, -4.76, 40.27], [-3.88, -18.53, 40.3], [-1.24, -4.83, 40.05], [-2.42, -7.16, 39.98], [-6.2, -1.17, 39.76], [-5.27, -7.07, 38.78], [-1.89, -1.07, 38.56], [-3.07, -3.41, 38.49], [-0.43, -8.3, 38.23], [-6.66, -3.48, 38.27], [-3.19, -8.32, 37.89], [-4.83, -4.84, 37.8], [-6.31, -7.56, 37.63], [-2.73, -2.08, 37.61], [-1.26, -4.81, 37.44], [-6.76, -1.33, 37.35], [-3.08, -6.16, 36.97], [-4.01, -1.35, 37.0], [-6.65, -6.24, 36.75], [-5.46, -17.87, 36.68], [-1.69, -2.58, 36.46], [-2.62, -17.77, 35.48], [-5.99, -2.54, 35.29], [-4.81, -4.86, 35.17], [-0.27, -0.44, 34.92], [-1.24, -4.9, 34.98], [-4.69, -0.47, 34.63], [-3.04, -6.27, 34.51], [-1.57, -18.3, 34.34], [-5.14, -3.52, 34.33], [-6.63, -6.24, 34.14], [-1.12, -2.75, 34.04], [-4.83, -7.63, 33.7], [-3.82, -2.83, 33.76], [-1.18, -7.72, 33.44], [-2.46, -0.71, 33.43], [-6.22, -3.97, 33.17], [-5.34, -0.71, 32.24], [-1.87, -3.95, 31.99], [-2.98, -6.35, 32.0], [-0.6, -1.76, 31.5], [-6.59, -6.34, 31.67], [-3.32, -1.95, 31.32], [-4.78, -7.76, 31.32], [-6.37, -1.12, 31.01], [-2.71, -5.02, 31.1], [-1.25, -7.74, 30.87], [-6.71, -4.21, 30.8], [-3.05, -18.42, 30.51], [-4.12, -4.41, 30.65], [-6.55, -18.32, 30.19], [-5.52, -2.22, 30.19], [-1.63, -5.49, 29.96]], "largest_force_eV_per_A": 0.064}, "notes_on_the_results": {"warnings": ["In the slab of La₂SiO₅, the elements' potentials have shifted from the bulk's by amounts that differ by 0.32 eV, and their mean places its edges."]}, "run_times": ["structure search with the learned potential PET-MAD and D3 (336 atoms): 746 s on 16 vCPUs (Intel Xeon).", "r²SCAN+rVV10 potentials and edges of a bulk crystal in our DFT code, 2 runs (8 to 32 atoms): 5 to 19 s each on 16 vCPUs (AMD EPYC, Intel Xeon).", "HSE06 band edges of a bulk crystal in our DFT code (8 atoms): 5 s on 16 vCPUs (AMD EPYC).", "HSE06 band edges of a bulk crystal in our DFT code (32 atoms): 12 s on 60 vCPUs (AMD EPYC).", "r²SCAN+rVV10 relaxation of a slab in our DFT code, 3 runs (144 to 336 atoms): 84 to 3,606 s each on 16 vCPUs (Intel Xeon).", "r²SCAN+rVV10 single point of a slab in our DFT code (336 atoms): 472 s on 60 vCPUs (Intel Xeon).", "r²SCAN+rVV10 single point of a slab in our DFT code, 2 runs (144 to 192 atoms): 153 to 265 s each on 16 vCPUs (Intel Xeon)."]}